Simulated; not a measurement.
{"formula": "Ag14ZnSi", "space_group": "Amm2", "property": "plasma frequency and Fermi velocity", "method": {"name": "r²SCAN", "program": "The DFT code and BoltzTraP2 26.3.1", "known_error": "In our tests on 28 metals, its plasma frequencies missed the measured ones by 13% in the median and were mostly too high, most of all in the magnets Fe and FeSn, at 1.7 and 2.6 times the measured."}, "notes": ["BoltzTraP2 interpolated the bands from 2456 irreducible k-points. The sums over the Fermi surface are at 300 K, without spin–orbit coupling. The plasma frequency is Drude's, unscreened. All electrons are taken to have one mean free path λ, which isn't calculated. Correlations that make electrons heavier are left out."], "structure": {"cell": {"a": 9.372, "b": 5.799, "c": 9.975}, "sites": [["Ag", "2a", 0, 0, 0.0003], ["Ag", "2a", 0, 0, 0.5], ["Ag", "4c", 0.2502, 0, 0.1697], ["Ag", "4c", 0.2493, 0, 0.6702], ["Ag", "4d", 0, 0.2503, 0.7523], ["Ag", "4e", 0.5, 0.25, 0.0923], ["Ag", "8f", 0.2587, 0.2497, 0.9177], ["Zn", "2b", 0.5, 0, 0.8371], ["Si", "2b", 0.5, 0, 0.3393]], "relaxed_in": "r²SCAN", "starting_structure": "a guess, made by putting other elements into a known structure and scaling its cell"}, "values": {"plasma_frequency_eV": 5.97, "rms_fermi_velocity_1e5_m_per_s": 8.77, "resistivity_times_mean_free_path_1e-16_ohm_m2": 13.4, "lowest_plasma_frequency_eV": 5.62, "highest_plasma_frequency_eV": 6.16, "resistivity_times_mean_free_path_along_best_axis_1e-16_ohm_m2": 12.3, "resistivity_times_mean_free_path_along_worst_axis_1e-16_ohm_m2": 14.9}, "ground_state": {"method": "r²SCAN", "program": "dft", "energy_above_hull_meV_per_atom": 62, "magnetic_order": "none"}, "notes_on_the_results": {"notes": ["The plasma frequency is 6.16 eV along b, 6.12 along a and 5.62 along c, with a root mean square of 5.97. On their own k-mesh, these sums have 0.30 states per eV and atom at the Fermi level.", "The resistivity times λ is 12.3 × 10⁻¹⁶ Ω m² along b, 13.4 along a and 14.9 along c, with a harmonic mean of 13.4."]}, "run_times": {"this_property": ["r²SCAN single point with band energies, 14 runs (16 atoms, 180 k-points): from 31 s (bands at 60 k-points) to 2.7 min (bands at 468 k-points) on 16 vCPUs, summing to 23 min.", "BoltzTraP2, band interpolation and Boltzmann transport, 5 runs (16 atoms, 6 bands): from 7 s (60 irreducible k-points) to 42 s (2,456 irreducible k-points) on 4 vCPUs (AMD EPYC), summing to 97 s.", "Together these used 6.2 vCPU-hours."]}}